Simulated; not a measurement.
{"subject": "Diffusion of N as an interstitial along the Σ5 (310)[001] symmetric tilt boundary of NiSi2 (fluorite)", "series": ["Interstitials diffusing along the Σ5 (310)[001] symmetric tilt boundary of NiSi2 (fluorite), in which the moving element changes", "Diffusion of N as an interstitial along grain boundaries of NiSi2 (fluorite), in which the boundary changes"], "method": "Plane-wave PAW r²SCAN, at a cutoff of 510 eV, with no spin–orbit coupling, zero-point energy, tunnelling or entropy. The periodic cell has 168 sites and one defect, 10.1 Å from its images. Its size is fixed, as are the atoms at its second boundary, 12.3 Å away. The perfect crystal's cell has 96 sites, and meshes that are about as dense. A learned potential proposed the defect's forms and the hops between them, some of several atoms at once, within about 4.5 Å of the boundary. An optimiser of ours then relaxed on r²SCAN's forces the forms that might be lowest, and the forms and saddles of the lowest routes, aiming at 0.03 eV/Å, on 4 k-points and with a Gaussian smearing of 0.25 eV. Those runs had no spin. For some lesser hop it found only a path that stays under the route's top, and no saddle. Hops in which atoms pass from site to site in a ring round the cell, or that take an antisite about half its width from the rest of the defect, were left out. Each relaxed hop was traced from end to end, in steps that move no atom by more than about 1 Å, so a short one may have no points but its ends and its top. No frequencies were calculated. Each energy is a single point on 28 k-points, with a search for lower electronic states, extrapolated from a smearing of 0.15 eV. There the program solves a few k-points and interpolates to the rest, and the search's trials take a coarser mesh. The other methods are such single points on r²SCAN's deciding structures, on 28 k-points, scaled to their own volume of NiSi2: PBEsol (480 eV, lengths × 1.0007) and RPBE (480 eV, lengths × 1.0174). Lengths, charges and moments are r²SCAN's. A route is a chain of hops that carries N on without end, at least partly along the named direction, and its migration barrier is its highest point over that defect's lowest form. Each migration barrier counts from the lowest state in its own cell, so where the boundary binds the mover it can have a higher one than the crystal and still carry more.", "known_errors": "In random cases without a gap, a second search, twice as hard and on another potential, changed the easiest direction's value by 0.03 eV on average (2% of the mean value), and by over 0.1 eV in 4 of 32, and the other direction's by 0.02 eV on average (1% of the mean value), and by over 0.1 eV in 3 of 32. In tests, mostly of metals' grain boundaries, a new search in a cell of about twice the area changed the easiest direction's value by 0.15 eV on average (8% of the mean value), and by over 0.1 eV in 7 of 12, and the other direction's by 0.13 eV on average (6% of the mean value), and by over 0.1 eV in 3 of 11. One ordered boundary or interface at 0 K isn't a real one, which is more disordered and has many routes. ", "lab_check": "Too few measurements could be compared to pass or fail our migration barriers in conducting compounds. The mean error of r²SCAN was 1.56 eV for 3 loosely measured activation energies of guests in films of TiN (205% of their size, with all of ours too high). Such measurements disagree widely, and a film may have open gaps between its grains.", "clean_boundary": {"method": "r²SCAN", "crystal": "fluorite", "sigma": 5, "disorientation_deg": 36.87, "energy_J_m2": 0.841, "excess_volume_A": 0.36, "roomiest_hole_radius_A": 2.58, "roomiest_hole_radius_in_the_bulk_A": 2.33, "repeat_in_coincidence_cells": 1, "found_by": "A search of 4,698 trials on interatomic potentials, ranked by the learned PET-MAD, varied the grains' slide, the boundary's number of atoms and its repeat, at the crystal's composition. r²SCAN relaxed the lowest candidates, and this is the lowest of those that ended soundly, or the simplest that ties with it."}, "in_the_perfect_crystal": [{"defect": "N as an interstitial", "searched": {"PET-MAD": {"starts": 23, "forms": 2, "paths": 53}, "r²SCAN": {"forms": 2, "paths": 2, "further_tops_looked_at": 3}}, "forms": [{"form": "A", "N": {"neighbours_A": {"Si": [1.67, 1.67], "Ni": [1.84]}, "next_atom_beyond_those_A": 2.63, "Voronoi_volume_A3": 11.2, "Bader_charge_e": -2.07}, "over_the_lowest_form_eV": {"r²SCAN": 0.0}}], "main_hops": [{"hop": 1, "between_forms": ["A", "A"], "atoms_that_move_A": [["N", 2.27]], "N_at_the_top": {"neighbours_A": {"Si": [1.65, 1.65], "Ni": [2.09, 2.09]}, "next_atom_beyond_those_A": 2.89, "Voronoi_volume_A3": 10.9, "Bader_charge_e": -2.14}, "top_over_its_two_ends_eV": {"r²SCAN": [0.41, 0.41]}, "top_over_the_lowest_form_eV": {"r²SCAN": 0.41}}], "lowest_route_in_any_direction": {"hops_in_a_repeat": 2, "repeat_A": 3.8, "highest_hop": 1, "migration_barrier_eV": {"r²SCAN": 0.41, "PBEsol": 0.35, "RPBE": 0.33}}}], "at_the_boundary": [{"defect": "N as an interstitial", "searched": {"PET-MAD": {"starts": 158, "forms": 148, "paths": 1050}, "r²SCAN": {"forms": 23, "paths": 25, "further_tops_looked_at": 1}}, "forms": [{"form": "A", "N": {"height_A": 0.84, "neighbours_A": {"Si": [1.7, 1.71, 1.72]}, "next_atom_beyond_those_A": 2.86, "Voronoi_volume_A3": 12.9, "Bader_charge_e": -2.39}, "over_the_lowest_form_eV": {"r²SCAN": 0.0}}, {"form": "B", "N": {"height_A": 0.48, "neighbours_A": {"Si": [1.73, 1.76, 1.84], "Ni": [2.02]}, "next_atom_beyond_those_A": 2.94, "Voronoi_volume_A3": 10.7, "Bader_charge_e": -2.31}, "atoms_between_sites": ["N", "Ni", "Si"], "host_atoms_well_off_their_sites": 2, "over_the_lowest_form_eV": {"r²SCAN": 0.93}}, {"form": "C", "N": {"height_A": 0.31, "neighbours_A": {"Si": [1.72, 1.72, 1.77]}, "next_atom_beyond_those_A": 2.7, "Voronoi_volume_A3": 12.5, "Bader_charge_e": -2.35}, "over_the_lowest_form_eV": {"r²SCAN": 1.06}}, {"form": "D", "N": {"height_A": 0.23, "neighbours_A": {"Si": [1.72, 1.74, 1.77]}, "next_atom_beyond_those_A": 2.71, "Voronoi_volume_A3": 12.7, "Bader_charge_e": -2.3}, "atoms_between_sites": ["N", "Ni"], "host_atoms_well_off_their_sites": 1, "over_the_lowest_form_eV": {"r²SCAN": 1.14}}, {"form": "E", "N": {"height_A": 0.58, "neighbours_A": {"Si": [1.72, 1.73], "Ni": [1.99]}, "next_atom_beyond_those_A": 2.83, "Voronoi_volume_A3": 13.1, "Bader_charge_e": -2.04}, "over_the_lowest_form_eV": {"r²SCAN": 1.19}}, {"form": "F", "N": {"height_A": 0.18, "neighbours_A": {"Si": [1.74, 1.74, 1.76]}, "next_atom_beyond_those_A": 2.73, "Voronoi_volume_A3": 12.7, "Bader_charge_e": -2.34}, "atoms_between_sites": ["N", "Ni", "Si", "Si"], "host_atoms_well_off_their_sites": 3, "over_the_lowest_form_eV": {"r²SCAN": 1.21}}, {"form": "G", "N": {"height_A": 1.04, "neighbours_A": {"Si": [1.82, 1.83, 1.83], "Ni": [2.06, 2.31]}, "next_atom_beyond_those_A": 2.77, "Voronoi_volume_A3": 9.4}, "atoms_between_sites": ["N", "Ni", "Si", "Si", "Si", "Si"], "host_atoms_well_off_their_sites": 5, "over_the_lowest_form_eV": {"r²SCAN": 1.23}}, {"form": "H", "N": {"height_A": 0.52, "neighbours_A": {"Si": [1.72, 1.73], "Ni": [1.98]}, "next_atom_beyond_those_A": 2.69, "Voronoi_volume_A3": 13.3, "Bader_charge_e": -2.03}, "atoms_between_sites": ["N", "Ni"], "host_atoms_well_off_their_sites": 1, "over_the_lowest_form_eV": {"r²SCAN": 1.26}}, {"form": "I", "N": {"height_A": 0.2, "neighbours_A": {"Si": [1.74, 1.75, 1.87], "Ni": [2.2]}, "next_atom_beyond_those_A": 2.93, "Voronoi_volume_A3": 12.7, "Bader_charge_e": -2.27}, "atoms_between_sites": ["N", "Ni"], "host_atoms_well_off_their_sites": 1, "over_the_lowest_form_eV": {"r²SCAN": 1.31}}, {"form": "J", "N": {"height_A": 0.37, "neighbours_A": {"Si": [1.72, 1.77, 1.94], "Ni": [1.98]}, "next_atom_beyond_those_A": 2.83, "Voronoi_volume_A3": 11.3}, "atoms_between_sites": ["N", "Ni"], "host_atoms_well_off_their_sites": 1, "over_the_lowest_form_eV": {"r²SCAN": 1.36}}, {"form": "K", "N": {"height_A": 0.08, "neighbours_A": {"Si": [1.68, 1.69], "Ni": [1.92]}, "next_atom_beyond_those_A": 2.66, "Voronoi_volume_A3": 11.5, "Bader_charge_e": -2.07}, "over_the_lowest_form_eV": {"r²SCAN": 1.36}}, {"form": "L", "N": {"height_A": 1.15, "neighbours_A": {"Si": [1.72, 1.73], "Ni": [2.12, 2.13]}, "next_atom_beyond_those_A": 2.64, "Voronoi_volume_A3": 11.5}, "atoms_between_sites": ["N", "Ni", "Si"], "host_atoms_well_off_their_sites": 2, "over_the_lowest_form_eV": {"r²SCAN": 1.63}}], "main_hops": [{"hop": 1, "between_forms": ["I", "F"], "atoms_that_move_A": [["Si", 0.84]], "Si_at_the_top": {"height_A": 0.0, "neighbours_A": {"N": [1.87], "Ni": [2.24], "Si": [2.39, 2.44, 2.44]}, "next_atom_beyond_those_A": 2.63, "Voronoi_volume_A3": 13.9, "Bader_charge_e": 0.94}, "top": "Its higher end, as no barrier was found between the two.", "top_over_its_two_ends_eV": {"r²SCAN": [0.0, 0.1]}, "top_over_the_lowest_form_eV": {"r²SCAN": 1.31}}, {"hop": 2, "between_forms": ["I", "H"], "atoms_that_move_A": [["N", 1.33]], "N_at_the_top": {"height_A": 0.05, "neighbours_A": {"Si": [1.71, 1.75], "Ni": [1.97]}, "next_atom_beyond_those_A": 2.43, "Voronoi_volume_A3": 13.0, "Bader_charge_e": -2.04}, "top_over_its_two_ends_eV": {"r²SCAN": [0.06, 0.11]}, "top_over_the_lowest_form_eV": {"r²SCAN": 1.36}}, {"hop": 3, "between_forms": ["H", "E"], "atoms_that_move_A": [["Ni", 1.24]], "Ni_at_the_top": {"height_A": 0.07, "neighbours_A": {"Si": [2.23, 2.27, 2.39, 2.67, 2.68, 2.73], "Ni": [2.47, 2.71]}, "next_atom_beyond_those_A": 2.99, "Voronoi_volume_A3": 14.4, "Bader_charge_e": -0.29}, "top_over_its_two_ends_eV": {"r²SCAN": [0.15, 0.21]}, "top_over_the_lowest_form_eV": {"r²SCAN": 1.41}}, {"hop": 4, "between_forms": ["D", "K"], "atoms_that_move_A": [["N", 1.89], ["Ni", 0.89]], "N_at_the_top": {"height_A": 0.29, "neighbours_A": {"Si": [1.71, 1.74], "Ni": [1.95]}, "next_atom_beyond_those_A": 2.26, "Voronoi_volume_A3": 11.9, "Bader_charge_e": -2.09}, "top_over_its_two_ends_eV": {"r²SCAN": [0.53, 0.3]}, "top_over_the_lowest_form_eV": {"r²SCAN": 1.67}}, {"hop": 5, "between_forms": ["C", "E"], "atoms_that_move_A": [["N", 1.84]], "N_at_the_top": {"height_A": 0.0, "neighbours_A": {"Si": [1.73, 1.77], "Ni": [2.0]}, "next_atom_beyond_those_A": 2.43, "Voronoi_volume_A3": 12.7, "Bader_charge_e": -2.01}, "top_over_its_two_ends_eV": {"r²SCAN": [0.67, 0.54]}, "top_over_the_lowest_form_eV": {"r²SCAN": 1.73}}, {"hop": 6, "between_forms": ["G", "B"], "atoms_that_move_A": [["N", 1.75], ["Si", 1.06], ["Si", 0.9]], "N_at_the_top": {"height_A": 0.94, "neighbours_A": {"Si": [1.82, 1.85, 1.94, 2.26], "Ni": [2.12]}, "next_atom_beyond_those_A": 2.69, "Voronoi_volume_A3": 9.7}, "top_over_its_two_ends_eV": {"r²SCAN": [0.6, 0.91]}, "top_over_the_lowest_form_eV": {"r²SCAN": 1.84}}, {"hop": 7, "between_forms": ["L", "G"], "atoms_that_move_A": [["Si", 1.53], ["Si", 0.93]], "Si_at_the_top": {"height_A": 0.47, "neighbours_A": {"Ni": [2.21, 2.26, 2.37], "Si": [2.54, 2.56, 2.65], "N": [2.65]}, "next_atom_beyond_those_A": 3.06, "Voronoi_volume_A3": 14.2}, "top_over_its_two_ends_eV": {"r²SCAN": [0.22, 0.62]}, "top_over_the_lowest_form_eV": {"r²SCAN": 1.85}}, {"hop": 8, "between_forms": ["J", "L"], "atoms_that_move_A": [["N", 1.32], ["Si", 0.8]], "N_at_the_top": {"height_A": 0.87, "neighbours_A": {"Si": [1.69, 1.75], "Ni": [1.88]}, "next_atom_beyond_those_A": 2.34, "Voronoi_volume_A3": 12.1, "Bader_charge_e": -2.06}, "top_over_its_two_ends_eV": {"r²SCAN": [0.53, 0.25]}, "top_over_the_lowest_form_eV": {"r²SCAN": 1.88}}], "lowest_route_along_[001]": {"hops_in_a_repeat": 7, "repeat_A": {"[001]": 5.39, "[1-30]": 0.0}, "highest_hop": 5, "migration_barrier_eV": {"r²SCAN": 1.73, "PBEsol": 1.4, "RPBE": 1.52}}, "lowest_route_along_[1-30]": {"hops_in_a_repeat": 10, "repeat_A": {"[001]": 5.39, "[1-30]": 8.52}, "highest_hop": 8, "migration_barrier_eV": {"r²SCAN": 1.88, "PBEsol": 1.68, "RPBE": 1.67}}}], "result": {"in the perfect crystal": {"migration_barrier_eV": {"r²SCAN": 0.41, "PBEsol": 0.35, "RPBE": 0.33}}, "along [001]": {"migration_barrier_eV": {"r²SCAN": 1.73, "PBEsol": 1.4, "RPBE": 1.52}}, "along [1-30]": {"migration_barrier_eV": {"r²SCAN": 1.88, "PBEsol": 1.68, "RPBE": 1.67}}, "segregation_energy_eV_negative_if_bound": {"r²SCAN": -1.96, "PBEsol": -1.76, "RPBE": -1.78}, "easiest_top_over_the_lowest_state_in_the_perfect_crystal_eV": {"r²SCAN": -0.24, "PBEsol": -0.36, "RPBE": -0.26}, "easiest_direction_less_the_perfect_crystal_eV": {"r²SCAN": 1.32, "PBEsol": 1.05, "RPBE": 1.2}, "agreement": "The methods agree on the sign. In r²SCAN, PBEsol and RPBE the migration barrier is higher along the boundary. They span 0.27 eV, or 20% of the largest.", "with_the_segregation_energy_counted": {"about": "That difference plus the segregation energy is the change in the activation energy of the flux that this defect carries, while it's dilute and in equilibrium with the perfect crystal. A strongly bound one soon fills its sites, and then gains less. Another defect may carry more.", "easiest_direction_less_the_perfect_crystal_eV": {"r²SCAN": -0.65, "PBEsol": -0.72, "RPBE": -0.59}, "agreement": "The methods agree on the sign. In r²SCAN, PBEsol and RPBE that flux has a lower activation energy along the boundary. They span 0.13 eV, or 18% of the largest."}, "log10_rates": {"about": "The common logarithm of (kT/h) exp(−E/kT), per second, with that migration barrier as E. The prefactor is assumed, and entropies and correlation are left out, so it may be off by a few powers of ten. It's for a defect that is already there.", "at_100_C": {"easiest direction": {"r²SCAN": -10.5, "PBEsol": -6.0, "RPBE": -7.6, "spread": 4.5}, "perfect crystal": {"r²SCAN": 7.4, "PBEsol": 8.2, "RPBE": 8.4, "spread": 1.0}}, "at_400_C": {"easiest direction": {"r²SCAN": 0.2, "PBEsol": 2.7, "RPBE": 1.8, "spread": 2.5}, "perfect crystal": {"r²SCAN": 10.1, "PBEsol": 10.5, "RPBE": 10.7, "spread": 0.6}}}}, "structures": {"of": "N as an interstitial, at the boundary, relaxed in r²SCAN", "cell_A": [[5.3861, 8.5162, 0.0], [-5.3861, 8.5162, 0.0], [0.0, 0.0, 24.5604]], "boundary_at_z_A": 12.28, "symbols": "Ni Si Si Ni Ni Si Si Si Si Ni Si Ni Si Ni Si Si Ni Ni Si Si Si Si Ni Si Ni Si Si Si Si Si Ni Ni Si Si Ni Si Si Si Si Ni Si Si Ni Ni Si Si Si Si Ni Si Si Ni Ni Si Si Ni Si Si Si Si Ni Si Ni Si Ni Si Si Ni Si Si Si Si Ni Ni Si Si Ni Si Si Si Si Ni Si Si Ni Ni Si Si Si Si Ni Si Si Ni Ni Si Si Si Si Si Si Ni Ni Si Si Ni Si Si Si Si Ni Si Si Ni Ni Si Si Si Si Ni Si Si Ni Ni Si Si Ni Si Si Si Si Ni Si Ni Si Ni Si Si Ni Si Si Si Si Ni Ni Si Si Ni Si Si Si Si Ni Si Si Ni Ni Si Si Si Si Ni Si Si Ni Ni Si Si N", "lowest_form_A": [[2.83, 5.17, 0.98], [1.49, 0.48, 1.1], [3.96, 0.62, 1.16], [0.07, 2.16, 1.95], [5.24, 6.17, 22.59], [1.39, 1.93, 22.72], [4.0, 2.03, 22.74], [3.91, 4.52, 23.6], [1.41, 4.79, 23.68], [2.83, 0.36, 23.68], [4.14, 7.03, 24.36], [1.24, 7.05, 24.38], [0.13, 2.95, 24.47], [2.83, 13.69, 0.98], [1.49, 9.0, 1.1], [3.96, 9.14, 1.16], [0.07, 10.68, 1.95], [5.24, 14.68, 22.59], [1.39, 10.44, 22.72], [4.0, 10.54, 22.74], [3.91, 13.04, 23.6], [1.41, 13.3, 23.68], [2.83, 8.87, 23.68], [4.14, 15.54, 24.36], [1.24, 15.56, 24.38], [0.13, 11.46, 24.47], [1.44, 6.65, 2.03], [4.09, 6.66, 2.14], [4.1, 3.99, 2.63], [1.47, 4.0, 2.63], [2.78, 8.31, 3.02], [0.09, 5.72, 3.65], [1.42, 1.5, 3.68], [4.15, 1.5, 3.71], [2.78, 3.21, 4.5], [1.41, 7.42, 4.58], [4.15, 7.44, 4.62], [1.44, 4.88, 5.32], [4.12, 4.88, 5.31], [0.11, 0.62, 5.43], [4.12, 2.32, 6.19], [1.47, 2.32, 6.21], [2.77, 6.57, 6.26], [0.1, 4.03, 7.0], [4.13, 8.28, 7.1], [1.43, 8.28, 7.11], [4.2, 5.68, 7.83], [1.43, 5.69, 7.92], [2.81, 1.44, 7.92], [1.47, 3.17, 8.7], [4.22, 3.13, 8.65], [0.05, 7.41, 8.79], [2.94, 4.78, 9.45], [1.4, 0.62, 9.59], [4.06, 0.64, 9.82], [0.13, 2.38, 10.33], [4.06, 6.58, 10.43], [1.59, 6.55, 10.3], [1.66, 3.88, 11.23], [4.05, 3.71, 11.42], [2.64, 8.2, 11.37], [1.16, 1.52, 12.14], [4.19, 1.43, 12.11], [5.28, 5.58, 12.21], [2.6, 3.28, 13.27], [3.88, 8.02, 13.39], [1.42, 7.87, 13.43], [5.3, 6.34, 14.25], [3.97, 1.83, 14.33], [1.31, 1.86, 14.46], [1.28, 4.52, 14.86], [3.91, 4.5, 14.93], [2.6, 0.19, 15.32], [5.29, 2.78, 15.96], [3.95, 7.01, 15.98], [1.22, 7.0, 16.0], [2.59, 5.3, 16.77], [3.97, 1.09, 16.89], [1.23, 1.08, 16.92], [3.93, 3.64, 17.61], [1.26, 3.63, 17.61], [5.27, 7.89, 17.72], [1.27, 6.19, 18.49], [3.92, 6.19, 18.48], [2.61, 1.95, 18.56], [5.29, 4.49, 19.28], [1.25, 0.24, 19.39], [3.96, 0.25, 19.41], [1.26, 2.84, 20.2], [3.98, 2.82, 20.2], [2.58, 7.07, 20.21], [3.94, 5.36, 20.97], [1.25, 5.35, 21.0], [5.34, 1.13, 21.06], [2.61, 3.7, 21.84], [3.97, 7.94, 21.88], [1.31, 7.91, 22.08], [1.44, 15.17, 2.03], [4.09, 15.18, 2.14], [4.11, 12.51, 2.62], [1.48, 12.51, 2.63], [2.78, 16.83, 3.02], [0.09, 14.24, 3.65], [1.42, 10.02, 3.68], [4.16, 10.01, 3.71], [2.81, 11.72, 4.48], [1.42, 15.93, 4.58], [4.16, 15.95, 4.62], [1.47, 13.39, 5.28], [4.13, 13.4, 5.32], [0.11, 9.14, 5.43], [4.13, 10.84, 6.2], [1.5, 10.82, 6.18], [2.78, 15.08, 6.26], [0.14, 12.52, 6.93], [4.14, 16.78, 7.11], [1.45, 16.79, 7.1], [4.14, 14.2, 7.93], [1.41, 14.21, 7.89], [2.82, 9.97, 7.92], [1.45, 11.68, 8.67], [4.14, 11.71, 8.73], [0.06, 15.92, 8.76], [2.74, 13.35, 9.55], [1.44, 9.1, 9.59], [4.11, 9.15, 9.78], [0.17, 10.86, 10.31], [3.88, 15.22, 10.41], [1.38, 15.03, 10.46], [1.47, 12.5, 11.32], [3.88, 12.19, 11.44], [2.46, 16.76, 11.42], [1.29, 9.99, 12.07], [4.13, 10.0, 12.14], [4.86, 14.14, 12.22], [2.48, 11.83, 13.32], [3.86, 16.54, 13.38], [1.41, 16.41, 13.47], [5.24, 14.86, 14.27], [3.93, 10.39, 14.33], [1.24, 10.31, 14.42], [1.26, 13.02, 14.95], [3.89, 13.01, 14.96], [2.59, 8.7, 15.31], [5.29, 11.3, 15.94], [3.95, 15.53, 16.01], [1.24, 15.51, 16.01], [2.59, 13.81, 16.81], [3.97, 9.6, 16.86], [1.24, 9.59, 16.92], [3.95, 12.15, 17.61], [1.26, 12.14, 17.62], [5.28, 16.41, 17.74], [1.26, 14.71, 18.5], [3.92, 14.71, 18.5], [2.63, 10.46, 18.55], [5.3, 13.01, 19.28], [1.26, 8.76, 19.4], [3.96, 8.76, 19.4], [1.26, 11.35, 20.2], [3.98, 11.34, 20.2], [2.58, 15.6, 20.21], [3.94, 13.88, 20.97], [1.24, 13.87, 21.0], [5.34, 9.64, 21.06], [2.61, 12.22, 21.84], [3.97, 16.46, 21.88], [1.3, 16.42, 22.09], [0.99, 5.44, 11.44]], "top_of_the_easiest_route_A": [[2.83, 5.17, 0.98], [1.49, 0.48, 1.1], [3.96, 0.62, 1.16], [0.07, 2.16, 1.95], [5.24, 6.17, 22.59], [1.39, 1.93, 22.72], [4.0, 2.03, 22.74], [3.91, 4.52, 23.6], [1.41, 4.79, 23.68], [2.83, 0.36, 23.68], [4.14, 7.03, 24.36], [1.24, 7.05, 24.38], [0.13, 2.95, 24.47], [2.83, 13.69, 0.98], [1.49, 9.0, 1.1], [3.96, 9.14, 1.16], [0.07, 10.68, 1.95], [5.24, 14.68, 22.59], [1.39, 10.44, 22.72], [4.0, 10.54, 22.74], [3.91, 13.04, 23.6], [1.41, 13.3, 23.68], [2.83, 8.87, 23.68], [4.14, 15.54, 24.36], [1.24, 15.56, 24.38], [0.13, 11.46, 24.47], [1.42, 6.65, 2.03], [4.07, 6.68, 2.14], [4.08, 3.99, 2.63], [1.45, 4.01, 2.64], [2.76, 8.32, 3.02], [0.06, 5.73, 3.66], [1.39, 1.5, 3.71], [4.12, 1.52, 3.7], [2.75, 3.22, 4.5], [1.38, 7.43, 4.58], [4.12, 7.44, 4.63], [1.41, 4.89, 5.32], [4.08, 4.9, 5.32], [0.07, 0.62, 5.46], [4.08, 2.33, 6.21], [1.43, 2.34, 6.21], [2.73, 6.58, 6.26], [0.07, 4.04, 7.0], [4.09, 8.27, 7.16], [1.39, 8.3, 7.09], [4.08, 5.7, 7.91], [1.36, 5.73, 7.91], [2.75, 1.47, 7.93], [1.42, 3.2, 8.71], [4.08, 3.22, 8.71], [-0.05, 7.43, 8.7], [2.74, 4.89, 9.6], [1.38, 0.57, 9.62], [4.04, 0.64, 9.79], [0.14, 2.37, 10.31], [3.96, 6.5, 10.66], [1.3, 6.58, 10.36], [1.48, 4.01, 11.34], [3.99, 3.82, 11.4], [2.39, 8.33, 11.29], [1.3, 1.53, 12.08], [4.11, 1.5, 12.09], [5.54, 5.37, 12.31], [2.59, 3.35, 13.26], [4.15, 8.03, 13.41], [1.47, 7.88, 13.38], [5.49, 6.26, 14.33], [3.99, 1.88, 14.31], [1.34, 1.85, 14.42], [1.34, 4.53, 14.9], [3.97, 4.5, 14.93], [2.65, 0.2, 15.3], [5.36, 2.77, 15.94], [4.04, 6.97, 15.96], [1.3, 7.0, 15.98], [2.64, 5.3, 16.78], [4.03, 1.09, 16.87], [1.28, 1.08, 16.91], [4.0, 3.63, 17.59], [1.31, 3.63, 17.62], [5.32, 7.89, 17.71], [1.31, 6.18, 18.49], [3.96, 6.19, 18.49], [2.66, 1.95, 18.55], [5.33, 4.49, 19.27], [1.29, 0.25, 19.4], [3.99, 0.24, 19.39], [1.3, 2.82, 20.2], [4.01, 2.82, 20.2], [2.6, 7.08, 20.21], [3.96, 5.36, 20.96], [1.27, 5.35, 21.01], [5.36, 1.12, 21.05], [2.63, 3.7, 21.84], [3.98, 7.95, 21.88], [1.32, 7.9, 22.08], [1.42, 15.16, 2.03], [4.07, 15.19, 2.14], [4.09, 12.51, 2.62], [1.46, 12.52, 2.63], [2.76, 16.84, 3.02], [0.06, 14.24, 3.64], [1.4, 10.03, 3.69], [4.12, 10.03, 3.72], [2.76, 11.74, 4.49], [1.37, 15.94, 4.58], [4.11, 15.96, 4.63], [1.4, 13.4, 5.31], [4.08, 13.42, 5.33], [0.06, 9.16, 5.42], [4.09, 10.86, 6.2], [1.42, 10.86, 6.19], [2.69, 15.09, 6.27], [0.04, 12.55, 6.98], [4.05, 16.82, 7.07], [1.37, 16.79, 7.16], [4.07, 14.21, 7.88], [1.34, 14.23, 7.95], [2.77, 9.99, 7.89], [1.41, 11.7, 8.67], [4.12, 11.68, 8.71], [-0.04, 15.9, 8.88], [2.76, 13.34, 9.54], [1.32, 9.15, 9.52], [4.03, 9.16, 9.8], [0.09, 10.92, 10.29], [3.96, 15.12, 10.41], [1.35, 15.0, 10.52], [1.58, 12.39, 11.28], [4.02, 12.28, 11.4], [2.56, 16.68, 11.41], [1.12, 10.02, 12.1], [4.22, 10.0, 12.14], [5.3, 14.15, 12.15], [2.66, 11.89, 13.29], [3.93, 16.57, 13.36], [1.44, 16.42, 13.45], [5.36, 14.89, 14.21], [4.0, 10.41, 14.31], [1.39, 10.4, 14.42], [1.41, 12.99, 15.0], [4.0, 13.05, 14.93], [2.69, 8.66, 15.21], [5.35, 11.31, 15.94], [4.03, 15.53, 15.96], [1.34, 15.52, 16.05], [2.7, 13.81, 16.83], [4.02, 9.59, 16.84], [1.31, 9.55, 16.87], [4.01, 12.13, 17.62], [1.32, 12.15, 17.61], [5.33, 16.4, 17.71], [1.32, 14.7, 18.5], [3.98, 14.71, 18.52], [2.66, 10.45, 18.52], [5.35, 13.0, 19.3], [1.29, 8.76, 19.39], [3.99, 8.75, 19.39], [1.29, 11.34, 20.18], [4.0, 11.33, 20.19], [2.6, 15.6, 20.21], [3.96, 13.87, 20.97], [1.26, 13.87, 21.0], [5.36, 9.64, 21.06], [2.62, 12.21, 21.83], [3.98, 16.46, 21.88], [1.32, 16.42, 22.08], [3.42, 6.94, 12.28]]}, "run_times": ["search for forms and paths on the learned potential PET-MAD (169 atoms): 8,941 s on 16 vCPUs (AMD EPYC).", "r²SCAN relaxations of forms, paths and saddles in the DFT code, 58 runs (97 to 169 atoms): 65 to 4,681 s each on 8 vCPUs (AMD EPYC, AMD EPYC 9755, Intel Xeon, Intel Xeon 6975P-C).", "search for forms and paths on the learned potential PET-MAD, 14 runs (97 to 169 atoms): 3 to 3,167 s each on 8 vCPUs (AMD EPYC, Intel Xeon).", "r²SCAN single point, with a search for lower electronic states, in the DFT code, 19 runs (169 atoms): 36 to 38 s each on one H100.", "PBEsol stresses of the perfect crystal, for its lattice, in the DFT code (3 atoms): 6 s on 16 vCPUs (AMD EPYC).", "PBEsol single point, with a search for lower electronic states, in the DFT code, 4 runs (169 atoms): 22 to 23 s each on one H100.", "RPBE stresses of the perfect crystal, for its lattice, in the DFT code (3 atoms): 6 s on 16 vCPUs (AMD EPYC).", "RPBE single point, with a search for lower electronic states, in the DFT code, 4 runs (169 atoms): 23 to 24 s each on one H100.", "r²SCAN single point, with a search for lower electronic states, in the DFT code (168 atoms): 1,090 s on 16 vCPUs (AMD EPYC 9755).", "PBEsol single point, with a search for lower electronic states, in the DFT code (168 atoms): 505 s on 16 vCPUs (AMD EPYC 9755).", "RPBE single point, with a search for lower electronic states, in the DFT code (168 atoms): 501 s on 16 vCPUs (AMD EPYC 9755).", "r²SCAN single point, with a search for lower electronic states, in the DFT code, 3 runs (96 to 97 atoms): 501 to 725 s each on 8 vCPUs (AMD EPYC, Intel Xeon).", "PBEsol single point, with a search for lower electronic states, in the DFT code, 3 runs (96 to 97 atoms): 236 to 284 s each on 8 vCPUs (AMD EPYC, Intel Xeon).", "RPBE single point, with a search for lower electronic states, in the DFT code, 3 runs (96 to 97 atoms): 290 to 394 s each on 8 vCPUs (AMD EPYC, AMD EPYC 9755, Intel Xeon)."]}